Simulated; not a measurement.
{"formula": "GdNpO5", "space_group": "C2/c", "property": "effective masses", "method": {"name": "r²SCAN without spin–orbit coupling or phonons, as the bare bands' conductivity masses, averaged over each edge's carriers at 300 K", "program": "The DFT code and BoltzTraP2 26.3.1", "known_error": "We have no test on magnets or on bands as narrow as its electrons', whose masses depend strongly on the functional, and whose real carriers often hop as small polarons."}, "notes": ["A carrier's mass is the harmonic mean over directions.", "The distance to the next band is the least at one k-point, among the states within 0.1 eV of the edge.", "The moments are held in their order, which a real crystal may have lost at 300 K. Another order, even of nearly the same energy, can halve or double a heavy mass.", "Values are capped at 50 mₑ. A heavier mass is only rough, and the interpolation's noise can make it far too light.", "In reality an actinide's 5f bands are much changed by spin–orbit coupling and by correlation, which are left out, so the figures for any edge that is made of them are only a rough guide.", "Coordinates of k are in the reciprocal axes of the conventional cell.", "The remaining notes are on the crystal's structure and ground state.", "The gap in r²SCAN is typically 20 to 30% too narrow, by our tests.", "With spin–orbit coupling a gap in r²SCAN is usually too narrow, so it needn't be nearer the real one than the gap without.", "r²SCAN can choose the wrong magnetic order, or give one to a crystal that really has none."], "caution": "Some of these results are doubtful; see the notes after them.", "values": {"electron_mass_mₑ": "over 50", "electron_masses_by_direction_mₑ": {"along c": "over 50", "normal to the bc plane": "over 50", "along b": "over 50"}, "electron_density_of_states_mass_mₑ": "over 50", "conduction_bottom_at": "Γ", "distance_to_the_next_conduction_band_of_its_spin_eV": 0.0, "hole_mass_mₑ": 1.6, "hole_masses_by_direction_mₑ": {"along c": 1.0, "along b": 1.1, "normal to the bc plane": 16}, "hole_density_of_states_mass_mₑ": 3.4, "effective_density_of_valence_states_at_300_K_per_cm3": 1.6e+20, "valence_top_at": "near k = (0.35, 0, 0.02)", "distance_to_the_next_valence_band_of_its_spin_eV": 0.08}, "structure": {"cell": {"a": 9.261, "b": 6.553, "c": 8.099, "beta": 115.95}, "sites": [["Gd", "4e", 0, 0.4568, 0.25], ["Np", "4a", 0, 0, 0], ["O", "4e", 0, 0.1086, 0.25], ["O", "8f", 0.0071, 0.2994, 0.9639], ["O", "8f", 0.2259, 0.0119, 0.6162]], "relaxed_in": "r²SCAN", "starting_structure": "a guess, made by putting other elements into another crystal's structure, and relaxing or resizing it with learned potentials"}, "ground_state": {"method": "r²SCAN", "program": "dft", "energy_above_hull_meV_per_atom": 27, "magnetic_order": "antiferromagnetic", "kind_of_order_is_decided_in_this_method": false}, "notes_on_the_results": {"notes": ["The conduction band comes within 0.02 eV of its bottom at a point near k = (0.35, 0, 0.02) too.", "Electrons, whose edge lies at Γ: 110 mₑ along c, 1400 normal to the bc plane and 2000 along b, with a harmonic mean of 290. Their band comes within 0.02 eV of that edge at a point near k = (0.35, 0, 0.02), where the gap counts as direct. Their density-of-states mass, with all bands and valleys, is 54 mₑ. At the edge's own wavevector, the next band of its spin lies 0.02 eV higher. Among the states within 0.1 eV of the edge, that vertical distance falls to zero.", "HSE06 puts the conduction bottom at zone-boundary point k = (1, 0, 0), so the electrons' masses may differ from these.", "The gap of these bands, 1.33 eV, is well under HSE06's, 3.00, so their edges may be other states than the real ones, or have other shapes.", "The remaining notes are on the crystal's structure and ground state.", "The magnetic order is undecided, since the lowest states are too close to rank with confidence."]}, "run_times": {"this_property": ["r²SCAN single point with band energies, 6 runs (14 atoms, 189 k-points, spin-polarised): from 82 s (bands at 2 k-points) to 3.7 min (bands at 320 k-points) on 16 vCPUs (Intel Xeon), summing to 15 min.", "BoltzTraP2, band interpolation and Boltzmann transport (14 atoms, 16 bands, 586 irreducible k-points): 13 s on 4 vCPUs (AMD EPYC).", "Together these used 4.0 vCPU-hours."]}}